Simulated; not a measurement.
{"series": "Adsorption of compounds of Hf on bare anatase TiO₂(101), beyond DFT", "what_changes": "the ligands", "about": "These values are gathered from the members' own records, and the series may have further members that aren't given here. A pair of members is compared in the methods that have both. The methods disagree on it if two put it in opposite orders, each by more than any stated margin, and it's otherwise too close to tell if one is within that margin. Signs are counted likewise. A percentage is null where the mean size is within the margin. Agreement between methods doesn't show that they're right.", "quantities": [{"quantity": "adsorption energy, in eV", "methods_and_checks": ["Plane-wave PAW DFT, with one adsorbate in a periodic slab's cell. A learned potential proposed the poses, r²SCAN+rVV10 relaxed the best, and the other functionals took its lowest structure, which they relaxed again on metals and left as it was elsewhere, so another form may be lower in them. Each value is for the lowest structure found in which the adsorbate stays whole, counted from the clean slab and the free adsorbate, and is negative for binding. A member that reacted in every start, or in effect in its lowest structure, is missing. Reactions weren't searched for and no barrier was calculated, so a member with no remark on a lower product may be only metastable too. Members can also differ in their cell, as each one's coverage shows, and unlike surfaces in their slab's thickness and in how fully they're ended. The methods beyond DFT are single points on r²SCAN+rVV10's structures. The RPA takes the whole slab and PBEsol's orbitals, and rSE adds renormalised single excitations. A CCSD(T)-corrected value is RPA+rSE's on the slab, or failing that r²SCAN+rVV10's, plus CCSD(T)'s difference from it on a capped cluster."], "members": [{"member": "HfCl4", "note": "0.9 per nm²; Hf bonded to the surface's O at 2.07 Å; in r²SCAN+rVV10 its class is unchecked against measurements; in RPA+rSE its class is unchecked against measurements", "RPA+rSE": -3.2, "RPA": -2.3, "r²SCAN+rVV10": -2.64, "rev-vdW-DF2": -2.09, "RPBE-D3": -1.55, "HSE06-D3": -2.9, "ωB97M-V": -2.72}, {"member": "Hf(NMe2)4", "note": "0.5 per nm²; Hf bonded to the surface's O at 2.08 Å, with 1 Hf–N bond much stretched; in r²SCAN+rVV10 its class is unchecked against measurements; its own record has a doubt; in RPA+rSE its class is unchecked against measurements", "RPA+rSE": -4.48, "RPA": -3.31, "r²SCAN+rVV10": -3.63, "rev-vdW-DF2": -2.91, "RPBE-D3": -2.78, "HSE06-D3": -3.81, "ωB97M-V": -3.84}], "agreement": {"margin": 0.05, "all methods": {"on_each_member's_sign": {"agree": 2, "disagree": 0}, "on_each_pair's_order": {"agree": 1, "disagree": 0}}, "RPA against RPA+rSE": {"on_each_member's_sign": {"agree": 2, "disagree": 0}, "on_each_pair's_order": {"agree": 1, "disagree": 0}, "mean_difference": 1.04, "mean_absolute_difference_as_percent_of_the_mean_size": 27.0, "mean_absolute_difference_in_changes_between_members_as_percent_of_their_mean_size": 21.1}, "r²SCAN+rVV10 against RPA+rSE": {"on_each_member's_sign": {"agree": 2, "disagree": 0}, "on_each_pair's_order": {"agree": 1, "disagree": 0}, "mean_difference": 0.705, "mean_absolute_difference_as_percent_of_the_mean_size": 18.4, "mean_absolute_difference_in_changes_between_members_as_percent_of_their_mean_size": 22.7}, "rev-vdW-DF2 against RPA+rSE": {"on_each_member's_sign": {"agree": 2, "disagree": 0}, "on_each_pair's_order": {"agree": 1, "disagree": 0}, "mean_difference": 1.34, "mean_absolute_difference_as_percent_of_the_mean_size": 34.9, "mean_absolute_difference_in_changes_between_members_as_percent_of_their_mean_size": 35.9}, "RPBE-D3 against RPA+rSE": {"on_each_member's_sign": {"agree": 2, "disagree": 0}, "on_each_pair's_order": {"agree": 1, "disagree": 0}, "mean_difference": 1.68, "mean_absolute_difference_as_percent_of_the_mean_size": 43.6, "mean_absolute_difference_in_changes_between_members_as_percent_of_their_mean_size": 3.9}, "HSE06-D3 against RPA+rSE": {"on_each_member's_sign": {"agree": 2, "disagree": 0}, "on_each_pair's_order": {"agree": 1, "disagree": 0}, "mean_difference": 0.485, "mean_absolute_difference_as_percent_of_the_mean_size": 12.6, "mean_absolute_difference_in_changes_between_members_as_percent_of_their_mean_size": 28.9}, "ωB97M-V against RPA+rSE": {"on_each_member's_sign": {"agree": 2, "disagree": 0}, "on_each_pair's_order": {"agree": 1, "disagree": 0}, "mean_difference": 0.56, "mean_absolute_difference_as_percent_of_the_mean_size": 14.6, "mean_absolute_difference_in_changes_between_members_as_percent_of_their_mean_size": 12.5}}}]}